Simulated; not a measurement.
{"step": "cyclo[CH2CH2CH2CHCH]* → cyclo[CH2CH2CHCHCH]* + H*", "face": "Cu(111)", "method": "r²SCAN+rVV10 single points in two plane-wave PAW programs, our DFT code and VASP 6.6.1 (at 600 eV, mostly on its GW or hard potentials, with real-space projectors and from a rough start in RPBE), on a saddle and the minima on its two sides, as rev-vdW-DF2 made them from a learned potential's path. They share the slab of 64 atoms, the k-mesh and the smearing. Both values are without spin, so that they can be compared. rev-vdW-DF2 found no moment at the saddle, though r²SCAN may have a lower, magnetic state. The minima needn't be the lowest states of the reactants and products, and a star marks what is adsorbed. This tests the programs, and says nothing of the functional's own error.", "bonded": {"before": "no bond to the slab", "top": "C to 1 Cu (×2); H to 1 Cu", "after": "C to 1 Cu; H to 3 Cu"}, "top_above_the_minimum_before_it_eV": {"our DFT code": 1.096, "VASP": 1.094, "difference": "0.002 eV, 0.2% of their mean size"}, "top_above_the_minimum_after_it_eV": {"our DFT code": 0.402, "VASP": 0.4, "difference": "0.002 eV, 0.5% of their mean size"}, "run_times": ["r²SCAN+rVV10 single point on a slab in our DFT code, with a search for lower electronic states, 3 runs (77 atoms): 327 to 744 s each on 16 vCPUs (Intel Xeon)."]}